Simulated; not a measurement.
{"formula": "Ag4HgSi2S7", "space_group": "Cc", "property": "surface energy and band edges", "of": {"face": "(0 0 1)", "terminations": ["half a plane of Ag, with Ag at 0.49 Å and S at 0.69 Å beneath it as cut", "half a plane of Ag, with S at 0.48 Å and Ag at 0.70 Å beneath it as cut"]}, "method": {"name": "r²SCAN on a slab", "program": "dft"}, "notes": ["The cut leaves half of one plane on each side, and a face that ends in a whole plane can have very different values.", "The cut breaks 10.4 Ag–S (2.51 to 2.72 Å) and 1.7 Hg–S (2.82 Å) bonds per nm², besides 0.9 Ag–Ag (3.09 Å) contacts, for the two new faces together.", "The slab's two sides differ, so its energy and stress are their means, and any pair of numbers is in the order of the terminations.", "The slab is bare and stoichiometric. A learned potential (PET-OMat) chose its cut.", "The values leave out spin–orbit coupling.", "The remaining notes are on the crystal's structure and ground state.", "r²SCAN puts Cu's and Ag's filled d levels too high, so such a compound's gap is typically 0.6 to 1.1 eV too narrow, and can close."], "caution": "Some of these results are doubtful; see the notes after them.", "values": {"mean_surface_energy_J_per_m2": null, "ionisation_energy_eV": null, "electron_affinity_eV": null}, "structure": {"cell": {"a": 17.298, "b": 6.697, "c": 10.551, "beta": 92.41}, "sites": [["Ag", "4a", 0, 0.0954, 0], ["Ag", "4a", 0.0646, 0.2739, 0.3649], ["Ag", "4a", 0.2174, 0.3046, 0.0668], ["Ag", "4a", 0.2758, 0.1708, 0.4532], ["Hg", "4a", 0.4316, 0.1592, 0.1908], ["Si", "4a", 0.1395, 0.1824, 0.7101], ["Si", "4a", 0.3482, 0.3282, 0.7813], ["S", "4a", 0.0545, 0.3259, 0.8217], ["S", "4a", 0.1091, 0.1144, 0.1686], ["S", "4a", 0.1616, 0.3414, 0.5456], ["S", "4a", 0.2436, 0.1739, 0.8443], ["S", "4a", 0.316, 0.3674, 0.2509], ["S", "4a", 0.3888, 0.1913, 0.6142], ["S", "4a", 0.4277, 0.2799, 0.9348]], "relaxed_in": "r²SCAN", "starting_structure": "a guess, made by putting other elements into another crystal's structure, and relaxing or resizing it with learned potentials", "slab": {"atoms": 112, "thickness_A": 21.1, "surface_cell": {"a": 9.27, "b": 13.26, "gamma": 109.6}}}, "ground_state": {"method": "r²SCAN", "program": "dft", "energy_above_hull_meV_per_atom": 3, "magnetic_order": "none"}, "notes_on_the_results": {"notes": ["As cut, the slab has an electric field inside, from a polar cut or from charge that passes between its sides, and it wasn't relaxed. Another termination of this face needn't have one. Such a field tilts a slab's levels, and makes its energy depend on its thickness. So its figures are unreliable, and none is given as a value."], "on_the_method": {"known_error": "None applies, since it gives no value."}}, "run_times": {"this_property": ["The learned potential PET-OMat, first guess at the structure, which DFT may not use (28 atoms): 15 s on 4 vCPUs (AMD EPYC).", "The learned potential PET-OMat, screening and relaxations of candidate slabs, 8 runs: from 13 s (at most 128 atoms) to 14 min (at most 128 atoms, 16 faces) on 16 vCPUs (AMD EPYC), summing to 36 min.", "r²SCAN single point, 29 runs: from 13 s (56 atoms, 9 k-points) to 14 min (168 atoms, 27 k-points, cell with vacuum) on 16 vCPUs, summing to 1.7 h.", "r²SCAN single point, 3 runs (28 atoms): from 23 s (18 k-points) to 48 s (24 k-points) on 4 vCPUs (AMD EPYC), summing to 1.7 min.", "r²SCAN single point, 3 runs (252 atoms, cell with vacuum): from 4.1 min (3 k-points) to 15 min (12 k-points) on 32 vCPUs, summing to 33 min.", "r²SCAN relaxation in a fixed cell, 3 runs (cell with vacuum): from 3.7 min (84 atoms, 4 k-points, 13 steps) to 11 min (140 atoms, 9 k-points, 9 steps) on 16 vCPUs (AMD EPYC), summing to 21 min.", "r²SCAN single point with band energies, 2 runs: 14 s (28 atoms, 30 k-points, bands at 1 k-point) and 13 min (140 atoms, 20 k-points, bands at 14 k-points, cell with vacuum) on 16 vCPUs (AMD EPYC).", "r²SCAN single point with band energies (28 atoms, 15 k-points, bands at 1 k-point): 26 s on 4 vCPUs (AMD EPYC).", "HSE06 single point with band energies (28 atoms, 30 k-points, bands at 2 k-points): 74 s on 32 vCPUs (AMD EPYC).", "Together these used 65 vCPU-hours.", "These runs were for 11 cuts of its faces together."]}}